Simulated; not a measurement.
{"film": "amorphous In–Ga–Zn oxide (In:Ga:Zn = 1:1:4)", "defect": "one added F", "series": "Added F atoms in amorphous In–Ga–Zn oxide (In:Ga:Zn = 1:1:4), from site to site", "method": "Plane-wave PAW DFT in our DFT code, at the one k-point (¼, ¼, ¼) and at the film's own fixed lattice. r²SCAN found the structures, with the middle of a smooth cutoff at 330 eV in the searches and then at 540 eV. HSE06, DD-PBE0 and HISS are single points at those structures, at 510 eV. DD-PBE0 has 1/ε∞ = 0.272 of exact exchange, by the film's calculated ε∞, and HISS is a double range-separated hybrid. An even number of electrons was relaxed without spin, and then tested for a lower magnetic state in r²SCAN, but not in the hybrids. \"HSE06, relaxed\" is no single point, but has each structure converged again in HSE06. At each charge DFT relaxed starting structures about the site. Where a first round of those gave a form of the wanted sort, with an even number of electrons, a learned potential proposed more. The lowest form of that sort was taken, which needn't be the lowest in the cell. Where hops were searched, it then settled, step by step, into any lower minimum that it reaches with its charge kept, either over less than 0.2 eV or, if that minimum is no hop away, by a way no higher than its lowest hop. The film wasn't annealed about it. Only the ion F⁻ was searched, between the film's atoms or in the place of an O that it pushes out. The first starts lay within about 3.5 Å of the chosen O, and were followed wherever they relaxed to. A hop moves the defect by over 1.5 Å, or changes which anions are bonded to each other. It keeps its charge all the way, and in r²SCAN has a barrier back of at least 0.15 eV. Ways on which the charge leaves for a band weren't aimed at, and don't count. A move of under 2.5 Å counts only if the ion both loses a metal and gains one. Changing places with an O was hardly searched. A hop may only cross the void that it's in, and leaving that can take several times as much, so the lowest doesn't show how mobile it is. A hop's barrier is r²SCAN's highest saddle over the start, with no zero-point energy or correction for images. Where it has several, those within 0.1 eV of that one were tested too, and some lower ones, as where its prefactor is large. Its rate adds the waiting time over any of them that lengthens the wait by a quarter or more in some method. An untested one may still be the slowest. A rate is along that one way, and counts no time in any minimum but the start. A hop's end may fall further. A single hop may be undone, so these aren't the activation energies of diffusion. Climbing-image nudged elastic bands (NEBs) ran towards the likeliest neighbouring minima. A saddle was sought at each hump, and any that converged was relaxed down both sides, until saddles, or NEBs with no hump, joined the two ends, or a few rounds had run. The lowest hops found are given, with each sort of end in turn. Rates are from harmonic transition-state theory with quantum modes and no thermal expansion, times Skodje and Truhlar's tunnelling factor for a parabolic barrier. A prefactor is one saddle's rate divided by exp(−barrier/kT), so it includes the zero-point energy, which the barrier leaves out. Every method's rate has r²SCAN's prefactor, in which any other mode within 15 cm⁻¹ of zero counts as 15. The modes are the whole cell's, at the lower cutoff. Structures and charges are r²SCAN's. A way that was still unjoined after a few rounds of NEBs was dropped, unless those put it under every joined hop, in which case more were run. In, Ga and Zn count as bonded to O, F or N within 2.65, 2.35 and 2.5 Å, and to Cl within 0.35 more. Two anions are bonded within 2.1 Å, or 2.3 with Cl. A metal's count of O leaves out an added O₂. Its bond to O is broken or made if it passes that length by 0.15 Å on both sides.", "film's_making": "The film is modelled by 6 cubic, periodic and stoichiometric cells of 156 atoms, with no surface and no hydrogen of their own. A learned potential cooled each from a melt, at 10 K/ps from 1,900 to 700 K, at no pressure. 2 more of this film's cells were dropped for beginning to crystallise. r²SCAN relaxed the cells to zero pressure, though a cube keeps a shear stress of about 1 GPa, and aged them: it put a vacancy (neutral, and +2) or a proton at each O, or a hydride beside each metal atom, relaxed, undid that and relaxed again, and kept any form that was over 0.04 eV lower with no O–O or metal–metal bond. A wider search can still find lower ones. A sputtered or ALD film isn't made so, and its structure may differ.", "known_errors": "At 14 sites of seven such defects in two compositions, r²SCAN's search was repeated with about twice the starts and paths. Two, of F and Cl in an O's place, found lower starts and hadn't ended. Of the others' 14 lowest barriers, eight stayed within 0.05 eV, and six fell, by 3 to 23%, so a lower hop is often missed. Converged again in cells four times as large, in r²SCAN at the lower cutoff, 13 barriers moved by 0.06 eV (root mean square; 4% of their mean), and one of them by about 20%. Another, which moves 26 atoms, didn't converge there. At the same structures, 94 r²SCAN barriers, none of them O₂'s, differed in VASP by 0.05 eV (root mean square; 4% of their mean), and the oxide ion's by 9%. Against the RPA at the same structures, 131 barriers of F, Cl, N₂ and the oxide ion differed by 8% in r²SCAN, 4% in HSE06, 5% in DD-PBE0 and 14% in HISS (root mean squares, over their mean of 1.3 eV). These defects' prefactors weren't tested, and nor was the harmonic approximation.", "lab_check": "We know of no measured barrier or rate that is surely this defect's, so these values are unchecked.", "cell": {"atoms": "In12 Ga12 Zn48 O84", "side_Å": 12.46, "film's_density_g/cm³": 5.7}, "site": "cell 3, site 128, an O that was chosen at random, apart from its cell's others", "charges": [{"charge": "−1", "start": {"it_is": "a fluoride ion", "its_anions": [{"atom": "F", "its_metals_(and_how_many_O_each_has)": "Zn at 2.05 Å (3 O), Ga at 2.06 Å (4 O), Zn at 2.32 Å (4 O)", "Bader_charge_e": -0.81}]}, "search": "21 relaxations at neighbouring places, 31 NEBs and 37 saddles, some of which may be the same", "hops": [{"hop": "F moves to another place", "its_move_Å": 2.72, "its_metals": {"kept": "Zn", "lost": "GaZn", "gained": "Zn"}, "saddles_on_the_way": 2, "film's_change": {"furthest_move": "F by 2.72 Å", "move_over_0.5_Å": "1 F, 2 O and 1 Zn", "bonds_broken": "1 Zn–O", "bonds_made": "3 Zn–O"}, "saddle": {"its_unstable_mode_moves_most": "F", "its_anions": [{"atom": "F", "its_metals_(and_how_many_O_each_has)": "Zn at 1.93 Å (3 O)", "Bader_charge_e": -0.81}], "atoms_within_3.5_Å_of_the_moving_F_xyz": "F 0.00 0.00 0.00; Zn -1.88 0.14 0.41; O -2.28 -0.77 -1.27; O -1.38 1.03 2.13; O 2.76 -0.06 -0.66; Zn 0.44 2.31 -1.64; O 1.06 2.69 0.05; Zn 2.50 1.48 0.57; Ga -1.19 -0.31 -2.70; Zn 2.25 -1.95 -0.03; In 0.06 2.55 1.85; O 0.48 -0.97 -2.97; O 1.68 1.33 2.40; O -0.96 1.50 -2.77; Zn 1.75 -0.59 2.77; Zn 2.18 -0.05 -2.62", "imaginary_wavenumber_cm⁻¹": 90}, "end": {"it_is": "a fluoride ion", "its_anions": [{"atom": "F", "its_metals_(and_how_many_O_each_has)": "Zn at 2.00 Å (4 O), Zn at 2.08 Å (4 O)", "Bader_charge_e": -0.81}]}, "end_over_the_start_eV": {"r²SCAN": 0.4, "HSE06": 0.44, "DD-PBE0": 0.44, "HISS": 0.52, "HSE06, relaxed": 0.44}, "barrier_eV": {"r²SCAN": 0.57, "HSE06": 0.6, "DD-PBE0": 0.61, "HISS": 0.69, "HSE06, relaxed": 0.6}, "barrier's_range_across_methods": {"eV": 0.12, "percent_of_their_mean": 20}, "zero-point_change_eV": -0.02, "rates": {"100 °C": {"prefactor_THz": 13.0, "log10_of_the_rate_per_second": {"r²SCAN": 5.4, "HSE06": 5.0, "DD-PBE0": 4.8, "HISS": 3.8, "HSE06, relaxed": 5.0}, "range_in_decades": 1.6}, "250 °C": {"prefactor_THz": 12.0, "log10_of_the_rate_per_second": {"r²SCAN": 7.6, "HSE06": 7.3, "DD-PBE0": 7.2, "HISS": 6.4, "HSE06, relaxed": 7.3}, "range_in_decades": 1.2}, "400 °C": {"prefactor_THz": 12.0, "log10_of_the_rate_per_second": {"r²SCAN": 8.8, "HSE06": 8.6, "DD-PBE0": 8.5, "HISS": 7.9, "HSE06, relaxed": 8.6}, "range_in_decades": 0.9}}}, {"hop": "F moves to another place", "its_move_Å": 3.97, "its_metals": {"kept": "Zn", "lost": "GaZn", "gained": "Zn2"}, "saddles_on_the_way": 2, "film's_change": {"furthest_move": "F by 3.97 Å", "move_over_0.5_Å": "1 F, 5 O and 1 Zn", "bonds_broken": "2 Zn–O", "bonds_made": "5 Zn–O"}, "saddle": {"its_unstable_mode_moves_most": "O", "its_anions": [{"atom": "F", "its_metals_(and_how_many_O_each_has)": "Zn at 1.97 Å (3 O), Zn at 2.00 Å (4 O), Zn at 2.40 Å (4 O), Zn at 2.49 Å (4 O)", "Bader_charge_e": -0.8}], "moving_O's_metals": "Zn at 1.91 Å (4 O), In at 2.02 Å (5 O), Zn at 2.10 Å (5 O)", "atoms_within_3.5_Å_of_the_moving_O_xyz": "O 0.00 0.00 0.00; Zn -0.11 -0.26 1.89; In 1.85 -0.08 -0.81; Zn -1.68 0.31 -1.22; O -1.64 -1.67 -1.09; Zn 0.33 -2.36 -1.03; O -0.42 1.61 2.38; O 2.04 1.89 -1.24; O -0.52 0.97 -2.85; Zn 0.17 2.47 -1.81; O 1.33 -1.35 -2.49; O -2.94 1.17 0.29; O -1.73 -1.61 2.13; O 2.96 -0.83 0.88; Ga -2.44 -2.23 0.46; O 0.34 -3.35 0.89; O 1.00 -1.38 3.05", "imaginary_wavenumber_cm⁻¹": 76}, "end": {"it_is": "a fluoride ion", "its_anions": [{"atom": "F", "its_metals_(and_how_many_O_each_has)": "Zn at 2.07 Å (4 O), Zn at 2.09 Å (4 O), Zn at 2.16 Å (4 O)", "Bader_charge_e": -0.81}]}, "end_over_the_start_eV": {"r²SCAN": 0.94, "HSE06": 1.1, "DD-PBE0": 1.11, "HISS": 1.23, "HSE06, relaxed": 1.1}, "barrier_eV": {"r²SCAN": 1.29, "HSE06": 1.37, "DD-PBE0": 1.37, "HISS": 1.42, "HSE06, relaxed": 1.38}, "barrier's_range_across_methods": {"eV": 0.13, "percent_of_their_mean": 10}, "zero-point_change_eV": 0.0, "rates": {"100 °C": {"prefactor_THz": 8.1, "log10_of_the_rate_per_second": {"r²SCAN": -4.5, "HSE06": -5.6, "DD-PBE0": -5.6, "HISS": -6.3, "HSE06, relaxed": -5.8}, "range_in_decades": 1.8}, "250 °C": {"prefactor_THz": 8.9, "log10_of_the_rate_per_second": {"r²SCAN": 0.6, "HSE06": -0.3, "DD-PBE0": -0.2, "HISS": -0.7, "HSE06, relaxed": -0.4}, "range_in_decades": 1.3}, "400 °C": {"prefactor_THz": 9.3, "log10_of_the_rate_per_second": {"r²SCAN": 3.3, "HSE06": 2.7, "DD-PBE0": 2.7, "HISS": 2.3, "HSE06, relaxed": 2.6}, "range_in_decades": 1.0}}}], "barriers_of_the_other_hops_that_were_found,_in_r²SCAN_at_the_lower_cutoff_eV": [1.39, 1.94, 1.98, 2.27]}], "note_on_the_runs": "A run of rough relaxations has up to four, with the time of all and the steps of the longest.", "run_times": ["rough r²SCAN relaxations of a search, in our DFT code, 6 runs (157 atoms): 181 to 854 s each on 4 vCPUs (AMD EPYC, Intel Xeon).", "rough r²SCAN bands, with their saddles and descents, in our DFT code, 31 runs (157 atoms): 189 to 9,356 s each on 4 vCPUs (AMD EPYC, Intel Xeon).", "r²SCAN saddle search and single point, in our DFT code, 2 runs (157 atoms): 227 to 401 s each on 8 vCPUs (Intel Xeon).", "single points in HSE06, DD-PBE0, HISS, with the search for lower states, in our DFT code, 4 runs (157 atoms): 881 to 1,750 s each on 16 vCPUs (Intel Xeon).", "HSE06 saddle search and single point, in our DFT code, 2 runs (157 atoms): 704 to 767 s each on 16 vCPUs (AMD EPYC).", "r²SCAN relaxation and single point, in our DFT code, 2 runs (157 atoms): 210 to 256 s each on 8 vCPUs (AMD EPYC, Intel Xeon).", "HSE06 relaxation and single point, in our DFT code (157 atoms): 26 s on one H100.", "the whole cell's rough r²SCAN force constants, by finite differences, in our DFT code, 3 runs (157 atoms): 169 to 230 s each on one H100.", "HSE06 relaxation and single point, in our DFT code (157 atoms): 376 s on 16 vCPUs (AMD EPYC)."]}